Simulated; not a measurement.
{"material": "amorphous Si₇₈Al₁₁Ta₁₁ oxide", "family": "silicate, aluminate and oxynitride glasses", "design": {"Al": 11, "Mg": 0, "Sr": 0, "La": 0, "Y": 0, "Sc": 0, "Ta": 11, "Ti": 0, "nitrogen": 0}, "nominal_atomic_percent": {"Si": 26.0, "Al": 3.67, "Ta": 3.67, "O": 66.67}, "method": "One small cell of this glass, which a learned potential quenched from the melt. r²SCAN in the DFT code relaxed the atoms without spin, in a cell whose volume the potential had set, and HSE06 was run on the result. A gap lies between a cell's highest filled and lowest empty levels at Γ, so tail and defect states count. The formation energy is from the elements' crystals and O₂ and N₂ molecules, with no correction. The quench is many orders of magnitude faster than any real melt's, and the glass has no hydrogen or pores, so a deposited film may be denser or lighter. This composition may crystallise or unmix when it is really melted.", "check_against_measurements": "None of these values has been checked against measurements.", "atoms_in_the_cell": {"Al": 3, "O": 54, "Si": 21, "Ta": 3}, "shows_crystalline_order": false, "formation_energy_ev_per_atom": -2.912, "r2scan_gap_ev": 4.33, "hse06_gap_ev": 5.546, "relaxation": {"converged": true, "steps": 7, "energy_change_ev": -0.174, "largest_force_left_ev_per_angstrom": 0.035}, "structure_from_the_learned_potential": {"cubic_cell_side_angstrom": 10.772, "positions_angstrom": {"Al": [[4.017, 10.647, 9.675], [2.05, 1.11, 0.309], [9.398, 2.388, 8.834]], "O": [[9.545, 6.437, 4.863], [10.562, 3.582, 8.23], [2.504, 2.924, 4.297], [1.386, 7.493, 5.586], [4.084, 0.39, 8.055], [10.738, 8.832, 3.552], [0.855, 5.218, 0.273], [2.257, 10.313, 10.1], [9.693, 7.179, 0.378], [5.358, 7.641, 8.452], [0.491, 6.133, 7.693], [0.858, 6.912, 2.178], [8.115, 10.465, 5.69], [10.553, 9.822, 9.763], [8.221, 2.585, 2.517], [0.463, 0.565, 3.957], [5.104, 9.67, 6.191], [7.873, 8.241, 4.677], [3.795, 1.406, 10.583], [8.556, 9.685, 0.563], [5.078, 1.469, 5.762], [2.134, 4.435, 8.939], [5.306, 7.013, 0.522], [7.867, 3.234, 8.825], [9.916, 8.218, 6.68], [5.396, 6.431, 6.051], [10.694, 10.726, 1.476], [1.39, 8.638, 8.055], [6.874, 5.061, 1.538], [1.044, 5.149, 4.055], [4.143, 8.054, 4.388], [9.436, 1.367, 10.293], [1.393, 7.822, 10.546], [5.968, 3.532, 4.289], [3.318, 3.945, 0.445], [5.389, 2.608, 1.446], [7.646, 2.203, 5.78], [5.057, 9.443, 10.279], [1.222, 2.551, 10.663], [9.322, 1.166, 7.572], [6.108, 9.952, 3.827], [5.546, 6.342, 3.235], [3.497, 10.562, 4.251], [7.502, 7.607, 1.827], [7.695, 6.993, 6.964], [5.37, 3.295, 9.629], [6.691, 0.545, 7.627], [2.389, 1.058, 2.019], [7.354, 7.888, 10.004], [6.397, 5.428, 8.499], [1.759, 4.22, 6.408], [5.812, 3.561, 7.028], [8.708, 10.401, 3.22], [3.527, 5.382, 4.656]], "Si": [[4.668, 6.526, 4.608], [0.623, 7.613, 7.042], [6.439, 3.831, 8.525], [1.83, 4.037, 10.485], [8.028, 0.909, 6.719], [4.73, 9.534, 4.624], [6.186, 6.643, 7.46], [0.489, 6.758, 0.62], [0.97, 4.558, 7.798], [8.715, 7.488, 5.837], [7.676, 9.795, 4.302], [2.229, 4.448, 4.887], [1.201, 9.118, 9.597], [10.315, 10.312, 3.035], [9.736, 10.7, 0.102], [8.339, 8.087, 0.495], [6.122, 2.731, 5.7], [5.717, 8.007, 10.013], [4.494, 2.868, 0.114], [6.251, 6.554, 1.784], [5.22, 0.329, 6.951]], "Ta": [[0.397, 6.978, 4.025], [2.253, 1.123, 3.797], [6.713, 3.437, 2.508]]}}, "structure_relaxed_by_dft": {"cubic_cell_side_angstrom": 10.772, "positions_angstrom": {"Al": [[4.02, 10.639, 9.675], [2.041, 1.132, 0.29], [9.398, 2.397, 8.824]], "O": [[9.563, 6.451, 4.852], [10.565, 3.595, 8.23], [2.51, 2.899, 4.329], [1.396, 7.5, 5.579], [4.06, 0.372, 8.055], [10.728, 8.837, 3.563], [0.83, 5.222, 0.245], [2.246, 10.321, 10.101], [9.693, 7.212, 0.367], [5.396, 7.638, 8.411], [0.509, 6.149, 7.69], [0.833, 6.904, 2.168], [8.101, 10.48, 5.717], [10.539, 9.837, 9.775], [8.037, 2.553, 2.547], [0.529, 0.549, 3.944], [5.085, 9.664, 6.189], [7.899, 8.263, 4.678], [3.789, 1.408, 10.58], [8.544, 9.712, 0.588], [5.057, 1.437, 5.755], [2.144, 4.462, 8.929], [5.342, 6.978, 0.486], [7.847, 3.188, 8.796], [9.93, 8.229, 6.679], [5.448, 6.38, 6.022], [10.696, 10.738, 1.479], [1.389, 8.659, 8.054], [6.978, 5.07, 1.507], [1.07, 5.164, 4.071], [4.202, 8.027, 4.366], [9.438, 1.391, 10.311], [1.381, 7.82, 10.533], [5.926, 3.552, 4.361], [3.285, 3.944, 0.437], [5.32, 2.643, 1.491], [7.618, 2.217, 5.829], [5.033, 9.401, 10.26], [1.212, 2.558, 10.612], [9.323, 1.146, 7.595], [6.123, 9.951, 3.828], [5.584, 6.272, 3.207], [3.499, 10.521, 4.219], [7.505, 7.623, 1.813], [7.722, 6.979, 6.954], [5.38, 3.3, 9.674], [6.662, 0.554, 7.642], [2.411, 1.106, 2.003], [7.372, 7.924, 9.985], [6.421, 5.407, 8.494], [1.77, 4.226, 6.413], [5.727, 3.501, 7.084], [8.73, 10.439, 3.245], [3.552, 5.362, 4.64]], "Si": [[4.711, 6.49, 4.585], [0.634, 7.624, 7.041], [6.424, 3.798, 8.532], [1.821, 4.052, 10.459], [8.016, 0.928, 6.759], [4.751, 9.525, 4.622], [6.219, 6.604, 7.444], [0.474, 6.761, 0.611], [0.974, 4.568, 7.799], [8.732, 7.508, 5.838], [7.685, 9.824, 4.322], [2.242, 4.437, 4.896], [1.18, 9.122, 9.598], [10.326, 10.309, 3.036], [9.714, 10.722, 0.108], [8.341, 8.111, 0.489], [6.088, 2.716, 5.738], [5.739, 7.984, 9.979], [4.479, 2.882, 0.132], [6.295, 6.531, 1.746], [5.205, 0.319, 6.964]], "Ta": [[0.401, 6.971, 4.027], [2.295, 1.118, 3.781], [6.616, 3.514, 2.56]]}}, "run_times": ["a learned potential's quench at 7 K/ps in LAMMPS, 4 melts to a run, 4 runs (399 to 402 atoms): 3,677 to 4,582 s each on 4 vCPUs (AMD EPYC).", "a learned potential's quench of 6 small cells in LAMMPS (81 atoms): 271 s on 4 vCPUs (AMD EPYC).", "r²SCAN relaxation, 6 runs (81 atoms): 36 to 46 s each on 16 vCPUs (AMD EPYC).", "r²SCAN single point, 6 runs (81 atoms): 7 to 12 s each on 16 vCPUs (AMD EPYC).", "HSE06 single point, 6 runs (81 atoms): 13 to 24 s each on 16 vCPUs (AMD EPYC, Intel Xeon)."]}